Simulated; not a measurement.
{"material": "Pm-3m PdCu₃(110) on I-42m Ag₂BaGeS₄(110)", "family": "metals on semiconductors and insulators", "design": {"substrate": "Ag2BaGeS4", "film": "PdCu3", "fit": 1}, "method": "One abrupt interface between two stoichiometric slabs in vacuum, at 0 K, with the film strained to the substrate. Indices are on the axes of each space group's standard setting. Each crystal was relaxed beforehand in r²SCAN+rVV10 in VASP. The learned potential PET-MAD ranked its faces and endings, and with D3 chose the arrangement, and but for magnetic metals and some other magnets set the film's thinning and inner displacements and each slab's far face, which DFT holds as they are. r²SCAN+rVV10 in our DFT code (PAW, 480 eV, dipole correction) relaxed up to 6 Å on each side of the interface, and the same atoms of each slab alone, for up to three pairs of endings. The values are those of the pair with the highest work of separation less the cost of its two cuts, which is the potential's less what the bare slabs gain in DFT. Band edges are those of the unstrained bulk crystals in HSE06, plus any spin–orbit shift from r²SCAN in VASP, lined up by the atoms' potentials in each slab's middle, and followed to the interface along any field there.", "check_against_measurements": {"summary": "The barriers were compared with published measurements on 249 pairs, whatever face was measured and with a pair's two barriers related by its measured gap, and were 0.45 eV off for electrons and 0.53 for holes (root mean square), with the largest misses on wide gaps. Their differences between two substrates under one metal beat predicting none, though for electrons only narrowly without the gaps of over 5 eV, but those between two metals on one substrate didn't: they were 0.44 eV off against 0.38, though 70% of those measured at 0.2 eV or more had the right sign. The works were compared with those of 62 pairs, mostly from liquid drops on ceramics or glass and then raised by 28% (the median by which the solid metals' calculated surface energies exceed their liquids' measured surface tensions), and were 0.76 J/m² too high on average, most of all on nitrides, SiC and diamond, and their differences were worse than predicting none (1.04 against 0.54 J/m²). The dipole is unchecked. Where two metals' barriers were calculated to differ by 0.65 eV or more, the measured difference was typically a third of that, so a ranking of metals is the calculation's, and may not hold in real contacts. The 25 electron barriers that were calculated at 0.6 eV or less, with 1.5 eV or more for holes, were 0.5 eV too low on average. About a fifth of the library was added after this comparison: most of its magnets, ordered alloys and semimetals, every crystal of over 24 atoms, and those with Pr, Nd or a noble gas. Eleven electron barriers with those metals, seven of them Cr's, were then 0.77 eV off, or 0.43 without Cr on BN, which was 2.2 eV too low. Three more were stopped unfinished.", "properties": {"electron barrier": {"bar": "missed, with an error in a change of substrate of 0.63 eV, against a bar of 0.40 and 1.31 for predicting no change", "least_change_taken_as_resolved": "0.65 eV"}, "hole barrier": {"bar": "missed, with an error in a change of substrate of 0.80 eV, against a bar of 0.40 and 1.71 for predicting no change", "least_change_taken_as_resolved": "0.8 eV"}}, "failed": {"a barrier's change between two metals on one substrate": "an error of 0.44 eV, against a bar of 0.40 and 0.38 for predicting no change", "work of separation": "an error in a change of 1.04 J/m², against a bar of 0.45 and 0.54 for predicting no change"}}, "known_limit": "Against measurements of liquid metals on crystals with a gap, this method's works of separation did worse than predicting no change. They are those of ideal, clean faces, and can be many times the measured ones, above all on diamond, SiC and nitrides. Our DFT code often warns that a k-mesh, which is shifted off Γ, lacks the crystal's symmetry. For 107 bulk crystals with that warning, the HSE06 gaps were within 0.1 eV of VASP's. Its effect on the slabs is untested.", "warnings": ["Nothing tests how far the two crystals would react in time, or whether this interface could be grown. Other faces, endings or oxygen contents can give very different values."], "caution": "Some of these results are doubtful; see the notes after them.", "substrate": {"formula": "Ag2BaGeS4", "space_group": "I-42m", "lattice_lengths_A": [6.813, 6.813, 8.001], "face": "(110)", "cells_in_the_ending": 1, "outer_planes_before_relaxing": "Ag, S at 0.6 Å, BaGeS₂ at 2.4 Å (the cut goes through a plane of Ag₂, and leaves it partly filled, with Ag)", "on_the_relaxed_bare_face": "each element's outermost atom lies at a depth of 0.0 Å for S, 0.1 Å for Ag, 1.8 Å for Ge and 2.0 Å for Ba", "hse06_gap_eV": 1.63, "r2scan_rvv10_gap_without_spin_orbit_coupling_eV": 0.98, "spin_orbit_coupling_included": true, "bare_ionisation_energy_eV": 4.81, "bare_electron_affinity_eV": 3.19}, "film": {"formula": "PdCu3", "space_group": "Pm-3m", "lattice_lengths_A": [3.665, 3.665, 3.665], "face": "(110)", "cells_in_the_ending": 1, "outer_planes_before_relaxing": "PdCu, Cu₂ at 1.3 Å, PdCu at 2.6 Å", "on_the_relaxed_bare_face": "each element's outermost atom lies at a depth of 0.0 Å for Pd and 0.1 Å for Cu", "note": "The lattice lengths are the unstrained crystal's, and the bare levels the strained film's.", "bare_work_function_eV": 4.44}, "fit": "4 cells of PdCu₃(110) on 2 of Ag₂BaGeS₄(110), with [1-1-1] along [1-1-1], in 77.1 Å² and 160 atoms; the film is strained by +3.0% and −1.5% in the plane and −0.5% along its normal", "values": {"electron_barrier_eV": 0.62, "hole_barrier_eV": 1.0, "work_of_separation_J_per_m2": 1.65, "shortest_distance_across_A": 2.33, "interface_dipole_eV": 0.63}, "standard_errors": {}, "definitions": {"electron_barrier_eV": "The substrate's conduction edge less the Fermi level.", "hole_barrier_eV": "The Fermi level less the substrate's valence edge.", "work_of_separation_J_per_m2": "The energy to part the interface into two relaxed slabs, with the film still strained.", "shortest_distance_across_A": "The shortest distance between an atom of the substrate and one of the film.", "interface_dipole_eV": "How far joining raises the film's levels against the substrate's, from where a common vacuum level puts them."}, "search": ["the learned potential PET-MAD, with D3's dispersion, relaxed 32 placings of 2 pairs of endings, and has a work of separation of 1.75 J/m² for this one", "Ag₂BaGeS₄ ends, before relaxing and in one cell of its face, in Ag, S at 0.6 Å, BaGeS₂ at 2.4 Å (the cut goes through a plane of Ag₂, and leaves it partly filled, with Ag)", "PdCu₃ ends, before relaxing and in one cell of its face, in PdCu, Cu₂ at 1.3 Å, PdCu at 2.6 Å"], "other_endings": ["in the same DFT with PdCu₃ ending in Cu₂, PdCu at 1.3 Å, Cu₂ at 2.6 Å, which ranks 0.15 J/m² behind: electron barrier 0.93 eV, hole barrier 0.70 eV, dipole +0.55 eV and work of separation 1.50 J/m², with a bare work function of 4.67 eV for PdCu₃ and Cu–S nearest across (its joined cell's furthest atom, of Ag, moved 1.25 Å; less sure, for a rearranged joined cell)"], "bonding": "shortest distance across 2.33 Å (Pd–S, the film's atom first); contacts within 1.17 times their covalent radii and 0.7 Å of both atoms' shortest: Pd–S 6.5 per nm² at 2.33–2.74 Å, Cu–S 5.2 per nm² at 2.34–2.57 Å, Cu–Ag 9.1 per nm² at 2.52–3.08 Å, Pd–Ag 5.2 per nm² at 2.69–2.90 Å", "structure": {"cell_A": [[6.262, 0.0, 0.0], [-2.3, 12.311, 0.0], [0.0, 0.0, 50.4]], "symbols": "Ag S Ba Ge S S S Ag Ag S Ba Ge S S S Ag Ag S Ba Ge S S S Ag Ag S Ba Ge S S S Ag Ag S Ba Ge S S S Ag Ag S Ba Ge S S S Ag Ag S Ba Ge S S S Ag Ag S Ba Ge S S S Ag Ag S Ba Ge S S S Ag Ag S Ba Ge S S S Ag Cu Cu Pd Cu Cu Cu Pd Cu Cu Cu Pd Cu Cu Cu Pd Cu Cu Cu Pd Cu Cu Cu Pd Cu Cu Cu Pd Cu Cu Cu Pd Cu Cu Cu Pd Cu Cu Cu Pd Cu Cu Cu Pd Cu Cu Cu Pd Cu Cu Cu Pd Cu Cu Cu Pd Cu Cu Cu Pd Cu Cu Cu Pd Cu Cu Cu Pd Cu Cu Cu Pd Cu Cu Cu Pd Cu Cu Cu Pd Cu", "substrate_atoms": 80, "positions_from_the_learned_potential_A": [[1.85, 6.5, 7.43], [1.58, 2.25, 7.28], [-2.24, 12.25, 9.29], [2.55, 2.98, 9.13], [2.07, 5.14, 9.35], [4.76, 2.8, 9.11], [1.74, 2.07, 11.01], [5.38, 2.73, 11.56], [3.39, 0.32, 11.7], [4.32, 5.16, 12.21], [2.56, 3.08, 14.02], [0.0, 0.0, 14.02], [5.65, 2.13, 14.02], [1.06, 5.95, 14.02], [4.31, 5.19, 15.85], [3.13, 0.0, 16.43], [-0.57, 3.08, 16.43], [1.76, 2.12, 17.01], [0.0, 0.0, 18.84], [2.56, 3.08, 18.84], [1.95, 5.21, 18.84], [4.76, 2.87, 18.84], [1.76, 2.12, 20.67], [-0.57, 3.08, 21.25], [3.13, 0.0, 21.25], [4.31, 5.19, 21.83], [2.56, 3.08, 23.66], [0.0, 0.0, 23.66], [5.65, 2.13, 23.66], [1.06, 5.95, 23.66], [4.28, 5.25, 25.49], [3.55, 0.28, 26.01], [5.53, 2.92, 25.97], [1.7, 1.82, 26.49], [-2.15, 11.99, 28.57], [2.48, 2.97, 28.19], [1.95, 5.12, 28.14], [4.69, 2.76, 28.26], [1.58, 1.96, 29.96], [2.59, 5.29, 30.52], [3.0, 0.35, 7.43], [0.43, 8.4, 7.28], [-1.09, 6.09, 9.29], [1.4, 9.14, 9.13], [0.92, 11.29, 9.35], [3.61, 8.95, 9.11], [0.59, 8.23, 11.01], [4.23, 8.88, 11.56], [2.24, 6.48, 11.7], [3.18, 11.31, 12.21], [1.41, 9.23, 14.02], [-1.15, 6.16, 14.02], [4.5, 8.29, 14.02], [-0.09, 12.1, 14.02], [3.16, 11.35, 15.85], [1.98, 6.16, 16.43], [-1.72, 9.23, 16.43], [0.61, 8.27, 17.01], [-1.15, 6.16, 18.84], [1.41, 9.23, 18.84], [0.8, 11.36, 18.84], [3.61, 9.03, 18.84], [0.61, 8.27, 20.67], [-1.72, 9.23, 21.25], [1.98, 6.16, 21.25], [3.16, 11.35, 21.83], [1.41, 9.23, 23.66], [-1.15, 6.16, 23.66], [4.5, 8.29, 23.66], [-0.09, 12.1, 23.66], [3.21, 11.25, 25.53], [2.12, 6.66, 25.98], [4.34, 8.92, 26.26], [0.64, 8.55, 26.89], [-1.09, 6.02, 28.47], [1.47, 9.17, 28.91], [1.04, 11.28, 29.58], [3.68, 8.86, 28.96], [0.4, 7.96, 30.54], [5.09, 2.42, 30.63], [0.39, 3.62, 43.12], [4.68, 2.12, 43.12], [2.38, 12.1, 42.03], [0.48, 1.33, 42.03], [4.63, 2.1, 40.68], [0.44, 3.64, 40.68], [0.48, 1.33, 39.43], [2.38, 12.1, 39.44], [0.43, 3.64, 38.16], [4.64, 2.1, 38.16], [2.38, 12.1, 36.87], [0.47, 1.33, 36.87], [4.65, 2.09, 35.63], [0.44, 3.63, 35.61], [0.52, 1.3, 34.37], [2.42, 12.07, 34.29], [0.41, 3.62, 33.03], [4.67, 2.04, 33.14], [2.4, 12.06, 31.65], [0.6, 1.14, 31.9], [4.51, 6.7, 43.12], [2.54, 5.2, 43.12], [2.54, 2.87, 42.03], [4.6, 4.41, 42.03], [2.49, 5.18, 40.68], [4.56, 6.72, 40.68], [4.6, 4.41, 39.43], [2.54, 2.87, 39.44], [4.56, 6.72, 38.16], [2.49, 5.18, 38.16], [2.53, 2.87, 36.87], [4.6, 4.41, 36.87], [2.49, 5.19, 35.63], [4.53, 6.73, 35.6], [4.58, 4.4, 34.38], [2.54, 2.87, 34.36], [4.44, 6.76, 33.0], [2.43, 5.18, 33.13], [2.59, 2.85, 31.85], [4.55, 4.51, 31.93], [2.37, 9.78, 43.12], [0.4, 8.27, 43.12], [0.4, 5.95, 42.03], [2.46, 7.49, 42.03], [0.35, 8.26, 40.68], [2.42, 9.79, 40.68], [2.46, 7.49, 39.43], [0.4, 5.95, 39.44], [2.41, 9.79, 38.16], [0.35, 8.25, 38.16], [0.39, 5.95, 36.87], [2.45, 7.48, 36.87], [0.33, 8.27, 35.6], [2.41, 9.8, 35.6], [2.41, 7.51, 34.33], [0.34, 5.96, 34.34], [2.44, 9.8, 32.99], [0.26, 8.31, 33.05], [0.3, 5.92, 31.81], [2.36, 7.59, 31.79], [2.53, 0.55, 43.12], [-1.74, 11.35, 43.12], [4.52, 9.03, 42.03], [0.32, 10.57, 42.03], [-1.79, 11.33, 40.68], [2.58, 0.56, 40.68], [0.32, 10.56, 39.43], [4.52, 9.02, 39.44], [2.57, 0.56, 38.16], [-1.79, 11.33, 38.16], [4.52, 9.02, 36.87], [0.31, 10.56, 36.87], [-1.77, 11.31, 35.61], [2.6, 0.54, 35.62], [0.32, 10.56, 34.29], [4.48, 9.03, 34.24], [2.66, 0.53, 33.1], [-1.8, 11.27, 33.01], [4.49, 9.01, 31.53], [0.24, 10.68, 31.7]], "relaxed_positions_A": [[1.85, 6.5, 7.43], [1.58, 2.25, 7.28], [-2.24, 12.25, 9.29], [2.55, 2.98, 9.13], [2.07, 5.14, 9.35], [4.76, 2.8, 9.11], [1.74, 2.07, 11.01], [5.38, 2.73, 11.56], [3.39, 0.32, 11.7], [4.32, 5.16, 12.21], [2.56, 3.08, 14.02], [0.0, 0.0, 14.02], [5.65, 2.13, 14.02], [1.06, 5.95, 14.02], [4.31, 5.19, 15.85], [3.13, 0.0, 16.43], [-0.57, 3.08, 16.43], [1.76, 2.12, 17.01], [0.0, 0.0, 18.84], [2.56, 3.08, 18.84], [1.95, 5.21, 18.84], [4.76, 2.87, 18.84], [1.76, 2.12, 20.67], [-0.57, 3.08, 21.25], [3.13, 0.0, 21.25], [4.31, 5.19, 21.83], [2.56, 3.08, 23.66], [0.0, 0.0, 23.66], [5.65, 2.13, 23.66], [1.06, 5.95, 23.66], [4.26, 5.25, 25.48], [3.56, 0.25, 26.03], [5.5, 2.86, 25.98], [1.71, 1.79, 26.48], [-2.12, 11.97, 28.59], [2.48, 2.95, 28.18], [1.98, 5.11, 28.12], [4.7, 2.73, 28.26], [1.59, 1.97, 29.96], [2.53, 5.25, 30.53], [3.0, 0.35, 7.43], [0.43, 8.4, 7.28], [-1.09, 6.09, 9.29], [1.4, 9.14, 9.13], [0.92, 11.29, 9.35], [3.61, 8.95, 9.11], [0.59, 8.23, 11.01], [4.23, 8.88, 11.56], [2.24, 6.48, 11.7], [3.18, 11.31, 12.21], [1.41, 9.23, 14.02], [-1.15, 6.16, 14.02], [4.5, 8.29, 14.02], [-0.09, 12.1, 14.02], [3.16, 11.35, 15.85], [1.98, 6.16, 16.43], [-1.72, 9.23, 16.43], [0.61, 8.27, 17.01], [-1.15, 6.16, 18.84], [1.41, 9.23, 18.84], [0.8, 11.36, 18.84], [3.61, 9.03, 18.84], [0.61, 8.27, 20.67], [-1.72, 9.23, 21.25], [1.98, 6.16, 21.25], [3.16, 11.35, 21.83], [1.41, 9.23, 23.66], [-1.15, 6.16, 23.66], [4.5, 8.29, 23.66], [-0.09, 12.1, 23.66], [3.22, 11.25, 25.51], [2.16, 6.68, 25.99], [4.32, 8.88, 26.29], [0.66, 8.54, 26.85], [-1.07, 5.98, 28.49], [1.48, 9.17, 28.88], [1.05, 11.28, 29.54], [3.69, 8.83, 28.92], [0.43, 7.97, 30.53], [5.12, 2.46, 30.66], [0.38, 3.63, 43.15], [4.67, 2.13, 43.15], [2.37, 12.11, 42.07], [0.47, 1.34, 42.06], [4.62, 2.11, 40.71], [0.43, 3.64, 40.71], [0.46, 1.34, 39.46], [2.37, 12.11, 39.47], [0.42, 3.64, 38.2], [4.62, 2.11, 38.2], [2.36, 12.11, 36.91], [0.46, 1.34, 36.91], [4.65, 2.09, 35.66], [0.42, 3.64, 35.63], [0.51, 1.3, 34.38], [2.42, 12.06, 34.3], [0.4, 3.63, 33.05], [4.66, 2.04, 33.16], [2.39, 12.08, 31.67], [0.61, 1.14, 31.92], [4.5, 6.71, 43.15], [2.53, 5.2, 43.15], [2.53, 2.88, 42.07], [4.59, 4.42, 42.06], [2.48, 5.18, 40.71], [4.55, 6.72, 40.71], [4.59, 4.41, 39.46], [2.53, 2.88, 39.47], [4.54, 6.72, 38.2], [2.48, 5.18, 38.2], [2.52, 2.88, 36.91], [4.58, 4.41, 36.91], [2.48, 5.2, 35.66], [4.52, 6.74, 35.63], [4.57, 4.41, 34.39], [2.53, 2.86, 34.38], [4.44, 6.78, 33.06], [2.41, 5.18, 33.15], [2.58, 2.84, 31.88], [4.52, 4.54, 31.95], [2.36, 9.79, 43.15], [0.39, 8.28, 43.15], [0.39, 5.96, 42.07], [2.45, 7.49, 42.06], [0.34, 8.26, 40.71], [2.41, 9.8, 40.71], [2.45, 7.49, 39.46], [0.39, 5.95, 39.47], [2.4, 9.8, 38.2], [0.34, 8.26, 38.2], [0.38, 5.95, 36.91], [2.44, 7.49, 36.91], [0.32, 8.27, 35.63], [2.4, 9.81, 35.63], [2.39, 7.52, 34.35], [0.33, 5.96, 34.36], [2.45, 9.8, 32.99], [0.25, 8.31, 33.07], [0.27, 5.95, 31.82], [2.36, 7.57, 31.81], [2.52, 0.55, 43.15], [-1.75, 11.36, 43.15], [4.51, 9.03, 42.07], [0.31, 10.57, 42.06], [-1.8, 11.34, 40.71], [2.57, 0.57, 40.71], [0.31, 10.57, 39.46], [4.51, 9.03, 39.47], [2.56, 0.57, 38.2], [-1.8, 11.34, 38.2], [4.5, 9.03, 36.91], [0.3, 10.57, 36.91], [-1.78, 11.31, 35.64], [2.59, 0.55, 35.64], [0.32, 10.55, 34.3], [4.47, 9.04, 34.27], [2.65, 0.51, 33.11], [-1.79, 11.26, 33.01], [4.5, 8.98, 31.53], [0.28, 10.64, 31.7]], "largest_force_eV_per_A": 0.016}, "notes_on_the_results": {"warnings": ["Ag₂BaGeS₄'s bare levels, and so the dipole, are those of its partly filled plane, and may be far from a real surface's. So may the line-up, where the crystals hardly bond.", "The joined cell has rearranged, moving an atom of Ag in Ag₂BaGeS₄ by 3.2 Å, and another search could end elsewhere.", "The crystals have begun to react or mix, and the values include that. These atoms have lost at least half of their shortest bonds to their own crystal, and are bonded to the other: 1 Ag of Ag₂BaGeS₄ (from S to Cu)."]}, "run_times": ["structure search with the learned potential PET-MAD and D3 (160 atoms): 249 s on 16 vCPUs (Intel Xeon).", "r²SCAN+rVV10 potentials and edges of a bulk crystal in our DFT code (8 atoms): 5 s on 16 vCPUs (AMD EPYC).", "HSE06 band edges of a bulk crystal in our DFT code (8 atoms): 12 s on 16 vCPUs (AMD EPYC).", "r²SCAN+rVV10 relaxation of a slab in our DFT code, 5 runs (80 to 160 atoms): 37 to 978 s each on 16 vCPUs (AMD EPYC).", "r²SCAN+rVV10 single point of a slab in our DFT code, 2 runs (160 atoms): 432 to 542 s each on 60 vCPUs (Intel Xeon).", "r²SCAN+rVV10 single point of a slab in our DFT code, 3 runs (80 atoms): 126 to 232 s each on 16 vCPUs (AMD EPYC)."]}